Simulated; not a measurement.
{"formula": "Mg4P6N12Te", "space_group": "I-43m", "property": "Raman spectrum", "method": {"name": "harmonic modes at Γ, from force constants, Born charges and Raman tensors by perturbation theory in r²SCAN, with Placzek's formula for a powder's areas at 532 nm and 300 K, off resonance", "program": "The DFT code, with our own scripts for the modes, their symmetries and their areas", "known_error": "In our tests on 40 insulators, half of 110 measured Raman lines were met within 1.4%, and nine in ten within 7%; the line of largest area was the one that is measured strongest in 8 of 10 crystals (whose spectra we took from memory), and no efficiency was set against a measured one."}, "notes": ["Strongest means of largest area. Widths aren't calculated, and a narrow line may stand taller.", "Only a few kinds of bond are examined in naming a mode's motion, so it may also stretch others.", "Polar modes are given at their transverse frequencies, with only the Raman area that is scattered within about 15 cm⁻¹ of those. Their longitudinal and oblique waves scatter at other frequencies, and are left out of the lines, the total and the shares.", "Stability away from Γ wasn't calculated.", "The values leave out spin–orbit coupling.", "The remaining notes are on the crystal's structure and ground state.", "The gap in r²SCAN is typically 20 to 30% too narrow, by our tests.", "With spin–orbit coupling a gap in r²SCAN is usually too narrow, so it needn't be nearer the real one than the gap without."], "values": {"lines_allowed_by_symmetry": 18, "strongest_line_cm-1": 690, "strongest_line_percent_of_area": 52, "strongest_line_efficiency_1e-9_per_cm_per_sr": 54, "total_efficiency_1e-9_per_cm_per_sr": 100, "lines": [{"frequency_cm-1": 105, "symmetry": "T2", "area_percent_of_strongest": "<1", "kinetic_energy_and_motion": "Te 68%"}, {"frequency_cm-1": 200, "symmetry": "T2", "area_percent_of_strongest": 21, "kinetic_energy_and_motion": "N 68%, Mg 20%"}, {"frequency_cm-1": 275, "symmetry": "A1", "area_percent_of_strongest": 1, "kinetic_energy_and_motion": "Mg 83%, N 17%"}, {"frequency_cm-1": 278, "symmetry": "T2", "area_percent_of_strongest": 10, "kinetic_energy_and_motion": "Mg 85%"}, {"frequency_cm-1": 290, "symmetry": "E", "area_percent_of_strongest": 2, "kinetic_energy_and_motion": "Mg 95%"}, {"frequency_cm-1": 330, "symmetry": "T2", "area_percent_of_strongest": 2, "kinetic_energy_and_motion": "N 45%, Mg 44%"}, {"frequency_cm-1": 401, "symmetry": "E", "area_percent_of_strongest": "<1", "kinetic_energy_and_motion": "N 79%, P 20%"}, {"frequency_cm-1": 408, "symmetry": "A1", "area_percent_of_strongest": 6, "kinetic_energy_and_motion": "N 85%"}, {"frequency_cm-1": 444, "symmetry": "T2", "area_percent_of_strongest": 20, "kinetic_energy_and_motion": "N 76%"}, {"frequency_cm-1": 554, "symmetry": "T2", "area_percent_of_strongest": 6, "kinetic_energy_and_motion": "N 50%, P 47%"}, {"frequency_cm-1": 604, "symmetry": "T2", "area_percent_of_strongest": "<1", "kinetic_energy_and_motion": "N 49%, P 42%"}, {"frequency_cm-1": 672, "symmetry": "E", "area_percent_of_strongest": "<1", "kinetic_energy_and_motion": "P 58%, N 40%"}, {"frequency_cm-1": 690, "symmetry": "A1", "area_percent_of_strongest": 100, "kinetic_energy_and_motion": "N 97%"}, {"frequency_cm-1": 732, "symmetry": "E", "area_percent_of_strongest": 6, "kinetic_energy_and_motion": "N 87%"}, {"frequency_cm-1": 829, "symmetry": "T2", "area_percent_of_strongest": 3, "kinetic_energy_and_motion": "P 60%, N 40%; stretches P–N"}, {"frequency_cm-1": 875, "symmetry": "T2", "area_percent_of_strongest": 8, "kinetic_energy_and_motion": "P 53%, N 47%; stretches P–N"}, {"frequency_cm-1": 1036, "symmetry": "T2", "area_percent_of_strongest": "<1", "kinetic_energy_and_motion": "N 84%, P 16%; stretches P–N"}, {"frequency_cm-1": 1153, "symmetry": "E", "area_percent_of_strongest": 6, "kinetic_energy_and_motion": "N 90%; stretches P–N"}], "optical_modes_by_where_symmetry_allows_them": {"Raman": "3A1 + 5E", "Raman and infrared": "10T2", "neither Raman nor infrared": "2A2 + 7T1"}, "mean_electronic_permittivity": 3.88}, "structure": {"cell": {"a": 8.411}, "sites": [["Mg", "8c", 0.1874, 0.1874, 0.1874], ["P", "12d", 0.25, 0.5, 0], ["N", "24g", 0.1451, 0.1451, 0.4256], ["Te", "2a", 0, 0, 0]], "relaxed_in": "r²SCAN", "starting_structure": "a guess, made by putting other elements into another crystal's structure, and relaxing or resizing it with learned potentials"}, "ground_state": {"method": "r²SCAN", "program": "dft", "energy_above_hull_meV_per_atom": 0, "magnetic_order": "none"}, "notes_on_the_results": {"notes": ["In the vibration at 690 cm⁻¹, with the largest move of an atom taken as 0.1 Å, the first-order changes of length include +0.04 Å for P–N (1.63 Å long), −0.10 Å for Mg–N (2.07 Å long) and +0.02 Å for Mg–Te (2.73 Å long)."]}, "run_times": {"this_property": ["r²SCAN DFPT Γ-point phonons, permittivity and Born charges with their ground state (23 atoms, 32 k-points, further k-points of its own for the field's response): 31 s on 16 vCPUs (AMD EPYC).", "r²SCAN DFPT Raman tensors and χ⁽²⁾ with their ground state (23 atoms, 3×3×3 k-mesh, further k-points of its own for the field's response): 34 s on 16 vCPUs (AMD EPYC).", "Together these used 17 vCPU-minutes."]}}